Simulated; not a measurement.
{"film": "amorphous In–Ga oxide (In:Ga = 2:1)", "defect": "one added Cl", "series": "Added Cl atoms in amorphous In–Ga oxide (In:Ga = 2:1), from site to site", "method": "Plane-wave PAW DFT in our DFT code, at the one k-point (¼, ¼, ¼) and at the film's own fixed lattice. r²SCAN found the structures, with the middle of a smooth cutoff at 330 eV in the searches and then at 540 eV. HSE06, DD-PBE0 and HISS are single points at those structures, at 510 eV. DD-PBE0 has 1/ε∞ = 0.259 of exact exchange, by the film's calculated ε∞, and HISS is a double range-separated hybrid. An even number of electrons was relaxed without spin, and then tested for a lower magnetic state in r²SCAN, but not in the hybrids. \"HSE06, relaxed\" is no single point, but has each structure converged again in HSE06. At each charge DFT relaxed starting structures about the site. Where a first round of those gave a form of the wanted sort, with an even number of electrons, a learned potential proposed more. The lowest form of that sort was taken, which needn't be the lowest in the cell. Where hops were searched, it then settled, step by step, into any lower minimum that it reaches with its charge kept, either over less than 0.2 eV or, if that minimum is no hop away, by a way no higher than its lowest hop. The film wasn't annealed about it. Only the ion Cl⁻ was searched, between the film's atoms or in the place of an O that it pushes out. The first starts lay within about 3.5 Å of the chosen O, and were followed wherever they relaxed to. A hop moves the defect by over 1.5 Å, or changes which anions are bonded to each other. It keeps its charge all the way, and in r²SCAN has a barrier back of at least 0.15 eV. Ways on which the charge leaves for a band weren't aimed at, and don't count. A move of under 2.5 Å counts only if the ion both loses a metal and gains one. Changing places with an O was hardly searched. A hop may only cross the void that it's in, and leaving that can take several times as much, so the lowest doesn't show how mobile it is. A hop's barrier is r²SCAN's highest saddle over the start, with no zero-point energy or correction for images. Where it has several, those within 0.1 eV of that one were tested too, and some lower ones, as where its prefactor is large. Its rate adds the waiting time over any of them that lengthens the wait by a quarter or more in some method. An untested one may still be the slowest. A rate is along that one way, and counts no time in any minimum but the start. A hop's end may fall further. A single hop may be undone, so these aren't the activation energies of diffusion. Climbing-image nudged elastic bands (NEBs) ran towards the likeliest neighbouring minima. A saddle was sought at each hump, and any that converged was relaxed down both sides, until saddles, or NEBs with no hump, joined the two ends, or a few rounds had run. The lowest hops found are given, with each sort of end in turn. Rates are from harmonic transition-state theory with quantum modes and no thermal expansion, times Skodje and Truhlar's tunnelling factor for a parabolic barrier. A prefactor is one saddle's rate divided by exp(−barrier/kT), so it includes the zero-point energy, which the barrier leaves out. Every method's rate has r²SCAN's prefactor, in which any other mode within 15 cm⁻¹ of zero counts as 15. The modes are the whole cell's, at the lower cutoff. Structures and charges are r²SCAN's. A way that was still unjoined after a few rounds of NEBs was dropped, unless those put it under every joined hop, in which case more were run. In, Ga and Zn count as bonded to O, F or N within 2.65, 2.35 and 2.5 Å, and to Cl within 0.35 more. Two anions are bonded within 2.1 Å, or 2.3 with Cl. A metal's count of O leaves out an added O₂. Its bond to O is broken or made if it passes that length by 0.15 Å on both sides.", "film's_making": "The film is modelled by 8 cubic, periodic and stoichiometric cells of 180 atoms, with no surface and no hydrogen of their own. A learned potential cooled each from a melt, at 10 K/ps from 1,900 to 700 K, at no pressure. r²SCAN relaxed the cells to zero pressure, though a cube keeps a shear stress of about 1 GPa, and aged them: it put a vacancy (neutral, and +2) or a proton at each O, or a hydride beside each metal atom, relaxed, undid that and relaxed again, and kept any form that was over 0.04 eV lower with no O–O or metal–metal bond. A wider search can still find lower ones. A sputtered or ALD film isn't made so, and its structure may differ.", "known_errors": "At 14 sites of seven such defects in two compositions, r²SCAN's search was repeated with about twice the starts and paths. Two, of F and Cl in an O's place, found lower starts and hadn't ended. Of the others' 14 lowest barriers, eight stayed within 0.05 eV, and six fell, by 3 to 23%, so a lower hop is often missed. Converged again in cells four times as large, in r²SCAN at the lower cutoff, 13 barriers moved by 0.06 eV (root mean square; 4% of their mean), and one of them by about 20%. Another, which moves 26 atoms, didn't converge there. At the same structures, 94 r²SCAN barriers, none of them O₂'s, differed in VASP by 0.05 eV (root mean square; 4% of their mean), and the oxide ion's by 9%. Against the RPA at the same structures, 131 barriers of F, Cl, N₂ and the oxide ion differed by 8% in r²SCAN, 4% in HSE06, 5% in DD-PBE0 and 14% in HISS (root mean squares, over their mean of 1.3 eV). These defects' prefactors weren't tested, and nor was the harmonic approximation.", "lab_check": "We know of no measured barrier or rate that is surely this defect's, so these values are unchecked.", "cell": {"atoms": "In48 Ga24 O108", "side_Å": 13.19, "film's_density_g/cm³": 6.44}, "site": "cell 3, site 81, an O that was chosen at random, apart from its cell's others", "charges": [{"charge": "−1", "start": {"it_is": "a chloride ion", "its_anions": [{"atom": "Cl", "its_metals_(and_how_many_O_each_has)": "Ga at 2.57 Å (5 O), In at 2.77 Å (4 O), In at 2.95 Å (6 O)", "Bader_charge_e": -0.71}]}, "search": "21 relaxations at neighbouring places, 36 NEBs and 22 saddles, some of which may be the same", "hops": [{"hop": "Cl moves to another place", "its_move_Å": 1.62, "its_metals": {"kept": "none", "lost": "In2Ga", "gained": "In2Ga"}, "saddles_on_the_way": 2, "film's_change": {"furthest_move": "Cl by 1.62 Å", "move_over_0.5_Å": "1 Cl, 8 O, 3 Ga and 4 In", "bonds_broken": "5 In–O and 6 Ga–O", "bonds_made": "6 In–O and 5 Ga–O"}, "saddle": {"its_unstable_mode_moves_most": "Cl", "its_anions": [{"atom": "Cl", "its_metals_(and_how_many_O_each_has)": "Ga at 2.55 Å (4 O), In at 2.80 Å (5 O), In at 2.98 Å (5 O), In at 2.99 Å (6 O)", "Bader_charge_e": -0.71}], "atoms_within_3.5_Å_of_the_moving_Cl_xyz": "Cl 0.00 0.00 0.00; Ga 1.25 -2.19 -0.33; O -0.62 -2.60 0.24; O 1.67 2.13 0.50; Ga -2.23 1.40 -0.86; In 0.11 2.13 1.83; O 2.19 -0.98 -1.50; O -2.72 -0.40 -0.69; O 0.42 -0.70 2.73; O -1.00 1.44 -2.30; In -1.26 -1.73 2.07; In 0.72 0.29 -2.88; O -0.94 2.88 0.05; In 2.94 0.75 -0.46; In -1.89 -1.78 -1.93; O 1.70 2.06 -2.10; Ga 2.14 -1.23 2.35; Ga 0.60 3.17 -1.08", "imaginary_wavenumber_cm⁻¹": 63}, "end": {"it_is": "a chloride ion", "its_anions": [{"atom": "Cl", "its_metals_(and_how_many_O_each_has)": "Ga at 2.38 Å (4 O), In at 2.57 Å (5 O), In at 2.65 Å (5 O)", "Bader_charge_e": -0.66}]}, "end_over_the_start_eV": {"r²SCAN": 1.19, "HSE06": 1.38, "DD-PBE0": 1.4, "HISS": 1.69}, "barrier_eV": {"r²SCAN": 1.42, "HSE06": 1.65, "DD-PBE0": 1.68, "HISS": 2.1, "HSE06, relaxed": 1.65}, "barrier's_range_across_methods": {"eV": 0.68, "percent_of_their_mean": 40}, "zero-point_change_eV": -0.14, "rates": {"100 °C": {"prefactor_THz": 10000.0, "log10_of_the_rate_per_second": {"r²SCAN": -3.2, "HSE06": -6.3, "DD-PBE0": -6.7, "HISS": -12.4, "HSE06, relaxed": -6.3}, "range_in_decades": 9.2}, "250 °C": {"prefactor_THz": 6300.0, "log10_of_the_rate_per_second": {"r²SCAN": 2.1, "HSE06": -0.1, "DD-PBE0": -0.4, "HISS": -4.5, "HSE06, relaxed": -0.1}, "range_in_decades": 6.5}, "400 °C": {"prefactor_THz": 5100.0, "log10_of_the_rate_per_second": {"r²SCAN": 5.1, "HSE06": 3.4, "DD-PBE0": 3.1, "HISS": 0.0, "HSE06, relaxed": 3.4}, "range_in_decades": 5.1}}, "notes": ["At the end, relaxing in HSE06 led to another structure, with a move of 0.8 Å, so that has no value.", "Its prefactor is unusually large, as the modes are much softer at the saddle. The harmonic rate may be too high, or another of its saddles may limit it.", "Much of the cell rearranges on the way, so its barrier and prefactor may depend strongly on the cell's size."]}, {"hop": "Cl moves to another place", "its_move_Å": 3.88, "its_metals": {"kept": "none", "lost": "In2Ga", "gained": "In3"}, "saddles_on_the_way": 2, "film's_change": {"furthest_move": "Cl by 3.88 Å", "move_over_0.5_Å": "1 Cl, 9 O, 2 In and 2 Ga", "bonds_broken": "5 In–O and 4 Ga–O", "bonds_made": "6 In–O and 5 Ga–O"}, "saddle": {"its_unstable_mode_moves_most": "O", "its_anions": [{"atom": "Cl", "its_metals_(and_how_many_O_each_has)": "Ga at 2.42 Å (4 O), Ga at 2.51 Å (5 O), In at 2.81 Å (6 O), In at 2.89 Å (5 O), In at 2.91 Å (5 O)", "Bader_charge_e": -0.7}], "moving_O's_metals": "Ga at 1.94 Å (5 O), In at 2.05 Å (6 O), In at 2.08 Å (6 O)", "atoms_within_3.5_Å_of_the_moving_O_xyz": "O 0.00 0.00 0.00; Ga -1.74 -0.86 -0.12; In 1.90 -0.71 0.29; In -0.60 1.89 -0.63; O -2.12 0.59 -1.29; O 0.92 -2.49 -0.21; Cl -2.05 0.96 1.59; O -1.68 -1.94 1.53; O 2.85 1.24 0.12; O 0.82 1.77 -2.46; O 2.16 -0.59 -2.23; O -1.88 -2.43 -1.19; O 0.87 3.18 0.14; O 2.11 -1.24 2.40; Ga 0.54 0.12 -3.39", "imaginary_wavenumber_cm⁻¹": 67}, "end": {"it_is": "a chloride ion", "its_anions": [{"atom": "Cl", "its_metals_(and_how_many_O_each_has)": "In at 2.58 Å (6 O), In at 2.67 Å (5 O), In at 2.73 Å (6 O)", "Bader_charge_e": -0.68}]}, "end_over_the_start_eV": {"r²SCAN": 0.88, "HSE06": 1.22, "DD-PBE0": 1.26, "HISS": 1.75, "HSE06, relaxed": 1.19}, "barrier_eV": {"r²SCAN": 2.36, "HSE06": 2.46, "DD-PBE0": 2.5, "HISS": 2.86, "HSE06, relaxed": 2.45}, "barrier's_range_across_methods": {"eV": 0.5, "percent_of_their_mean": 20}, "zero-point_change_eV": -0.08, "rates": {"100 °C": {"prefactor_THz": 260.0, "log10_of_the_rate_per_second": {"r²SCAN": -17.5, "HSE06": -18.8, "DD-PBE0": -19.3, "HISS": -24.2, "HSE06, relaxed": -18.6}, "range_in_decades": 6.7}, "250 °C": {"prefactor_THz": 180.0, "log10_of_the_rate_per_second": {"r²SCAN": -8.5, "HSE06": -9.5, "DD-PBE0": -9.8, "HISS": -13.3, "HSE06, relaxed": -9.3}, "range_in_decades": 4.8}, "400 °C": {"prefactor_THz": 160.0, "log10_of_the_rate_per_second": {"r²SCAN": -3.5, "HSE06": -4.2, "DD-PBE0": -4.5, "HISS": -7.2, "HSE06, relaxed": -4.1}, "range_in_decades": 3.7}}, "notes": ["Much of the cell rearranges on the way, so its barrier and prefactor may depend strongly on the cell's size."]}], "barriers_of_the_other_hops_that_were_found,_in_r²SCAN_at_the_lower_cutoff_eV": [2.38, 2.59, 2.76]}], "note_on_the_runs": "A run of rough relaxations has up to four, with the time of all and the steps of the longest.", "run_times": ["rough r²SCAN relaxations of a search, in our DFT code, 6 runs (181 atoms): 317 to 1,560 s each on 4 vCPUs (Intel Xeon).", "rough r²SCAN bands, with their saddles and descents, in our DFT code, 36 runs (181 atoms): 221 to 5,653 s each on 4 vCPUs (AMD EPYC, Intel Xeon).", "r²SCAN saddle search and single point, in our DFT code, 2 runs (181 atoms): 397 to 400 s each on 8 vCPUs (AMD EPYC).", "single points in HSE06, DD-PBE0, HISS, with the search for lower states, in our DFT code, 4 runs (181 atoms): 42 to 57 s each on one H100.", "HSE06 saddle search and single point, in our DFT code, 2 runs (181 atoms): 31 to 43 s each on one H100.", "r²SCAN relaxation and single point, in our DFT code, 2 runs (181 atoms): 256 to 320 s each on 8 vCPUs (AMD EPYC).", "HSE06 relaxation and single point, in our DFT code, 2 runs (181 atoms): 25 to 42 s each on one H100.", "the whole cell's rough r²SCAN force constants, by finite differences, in our DFT code, 3 runs (181 atoms): 221 to 247 s each on one H100."]}